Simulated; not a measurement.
{"material": "Fm-3m Co(100) on R-3m Sr₃P₂O₈(01-15)", "family": "metals on semiconductors and insulators", "design": {"substrate": "Sr3P2O8", "film": "Co Fm-3m", "fit": 1}, "method": "One abrupt interface between two stoichiometric slabs in vacuum, at 0 K, with the film strained to the substrate. Indices are on the axes of each space group's standard setting. Each crystal was relaxed beforehand in r²SCAN+rVV10 in VASP. The learned potential PET-MAD ranked its faces and endings, and with D3 chose the arrangement, and but for magnetic metals and some other magnets set the film's thinning and inner displacements and each slab's far face, which DFT holds as they are. r²SCAN+rVV10 in our DFT code (PAW, 480 eV, dipole correction) relaxed up to 6 Å on each side of the interface, and the same atoms of each slab alone, for up to three pairs of endings. The values are those of the pair with the highest work of separation less the cost of its two cuts, which is the potential's less what the bare slabs gain in DFT. Band edges are those of the unstrained bulk crystals in HSE06, plus any spin–orbit shift from r²SCAN in VASP, lined up by the atoms' potentials in each slab's middle, and followed to the interface along any field there.", "check_against_measurements": {"summary": "The barriers were compared with published measurements on 249 pairs, whatever face was measured and with a pair's two barriers related by its measured gap, and were 0.45 eV off for electrons and 0.53 for holes (root mean square), with the largest misses on wide gaps. Their differences between two substrates under one metal beat predicting none, though for electrons only narrowly without the gaps of over 5 eV, but those between two metals on one substrate didn't: they were 0.44 eV off against 0.38, though 70% of those measured at 0.2 eV or more had the right sign. The works were compared with those of 62 pairs, mostly from liquid drops on ceramics or glass and then raised by 28% (the median by which the solid metals' calculated surface energies exceed their liquids' measured surface tensions), and were 0.76 J/m² too high on average, most of all on nitrides, SiC and diamond, and their differences were worse than predicting none (1.04 against 0.54 J/m²). The dipole is unchecked. Where two metals' barriers were calculated to differ by 0.65 eV or more, the measured difference was typically a third of that, so a ranking of metals is the calculation's, and may not hold in real contacts. The 25 electron barriers that were calculated at 0.6 eV or less, with 1.5 eV or more for holes, were 0.5 eV too low on average. About a fifth of the library was added after this comparison: most of its magnets, ordered alloys and semimetals, every crystal of over 24 atoms, and those with Pr, Nd or a noble gas. Eleven electron barriers with those metals, seven of them Cr's, were then 0.77 eV off, or 0.43 without Cr on BN, which was 2.2 eV too low. Three more were stopped unfinished.", "properties": {"electron barrier": {"bar": "missed, with an error in a change of substrate of 0.63 eV, against a bar of 0.40 and 1.31 for predicting no change", "least_change_taken_as_resolved": "0.65 eV"}, "hole barrier": {"bar": "missed, with an error in a change of substrate of 0.80 eV, against a bar of 0.40 and 1.71 for predicting no change", "least_change_taken_as_resolved": "0.8 eV"}}, "failed": {"a barrier's change between two metals on one substrate": "an error of 0.44 eV, against a bar of 0.40 and 0.38 for predicting no change", "work of separation": "an error in a change of 1.04 J/m², against a bar of 0.45 and 0.54 for predicting no change"}}, "warnings": ["Nothing tests how far the two crystals would react in time, or whether this interface could be grown. Other faces, endings or oxygen contents can give very different values."], "caution": "Some of these results are doubtful; see the notes after them.", "substrate": {"formula": "Sr3P2O8", "space_group": "R-3m", "lattice_lengths_A": [5.363, 5.363, 19.742], "face": "(01-15)", "cells_in_the_ending": 1, "outer_planes_before_relaxing": "O₃, O at 0.6 Å, Sr₃P₂ at 1.1 Å, O at 1.5 Å", "on_the_relaxed_bare_face": "each element's outermost atom lies at a depth of 0.0 Å for O, 1.0 Å for P and 1.0 Å for Sr", "hse06_gap_eV": 7.53, "r2scan_rvv10_gap_without_spin_orbit_coupling_eV": 6.48, "spin_orbit_coupling_included": true, "bare_ionisation_energy_eV": 7.91, "bare_electron_affinity_eV": 0.38}, "film": {"formula": "Co", "space_group": "Fm-3m", "lattice_lengths_A": [3.502, 3.502, 3.502], "face": "(100)", "cells_in_the_ending": 1, "outer_planes_before_relaxing": "Co, Co at 1.8 Å", "note": "The lattice lengths are the unstrained crystal's, and the bare levels the strained film's.", "bare_work_function_eV": 4.47}, "fit": "9 cells of Co(100) on 1 of Sr₃P₂O₈(01-15), with [01-3] along [2-1-10], in 54.5 Å² and 141 atoms; the film is strained by +3.1% and −4.3% in the plane and +0.6% along its normal", "values": {"electron_barrier_eV": 2.86, "hole_barrier_eV": 4.67, "work_of_separation_J_per_m2": 1.03, "shortest_distance_across_A": 2.09, "interface_dipole_eV": 1.24}, "standard_errors": {}, "definitions": {"electron_barrier_eV": "The substrate's conduction edge less the Fermi level.", "hole_barrier_eV": "The Fermi level less the substrate's valence edge.", "work_of_separation_J_per_m2": "The energy to part the interface into two relaxed slabs, with the film still strained.", "shortest_distance_across_A": "The shortest distance between an atom of the substrate and one of the film.", "interface_dipole_eV": "How far joining raises the film's levels against the substrate's, from where a common vacuum level puts them."}, "search": ["the learned potential PET-MAD, with D3's dispersion, relaxed 32 placings, and has a work of separation of 1.24 J/m² for this one", "Sr₃P₂O₈ ends, before relaxing and in one cell of its face, in O₃, O at 0.6 Å, Sr₃P₂ at 1.1 Å, O at 1.5 Å", "the potential has no spin, and was given Ni in place of Co", "in the search, ferromagnetic Co kept its bulk's structure throughout"], "other_endings": [], "bonding": "shortest distance across 2.09 Å (Co–O, the film's atom first); contacts within 1.17 times their covalent radii and 0.7 Å of both atoms' shortest: Co–O 5.5 per nm² at 2.09–2.17 Å, Co–Sr 7.3 per nm² at 3.17–3.27 Å", "structure": {"cell_A": [[5.363, 0.0, 0.0], [-2.682, 10.16, 0.0], [0.0, 0.0, 43.2]], "symbols": "O O O O P Sr Sr Sr P O O O O O O O O P Sr Sr Sr P O O O O O O O O P Sr Sr Sr P O O O O O O O O P Sr Sr Sr P O O O O O O O O P Sr Sr Sr P O O O O O O O O P Sr Sr Sr P O O O O Co Co Co Co Co Co Co Co Co Co Co Co Co Co Co Co Co Co Co Co Co Co Co Co Co Co Co Co Co Co Co Co Co Co Co Co Co Co Co Co Co Co Co Co Co Co Co Co Co Co Co Co Co Co Co Co Co Co Co Co Co Co Co", "substrate_atoms": 78, "positions_from_the_learned_potential_A": [[0.66, 1.29, 6.77], [1.29, 4.69, 6.95], [4.07, 4.53, 7.13], [2.84, 9.04, 7.48], [0.04, 4.83, 7.8], [0.09, 8.86, 8.08], [2.5, 2.71, 7.81], [2.74, 6.48, 8.01], [0.21, 0.39, 7.9], [-0.01, 6.36, 8.24], [4.18, 0.77, 8.5], [1.29, 0.58, 9.03], [0.2, 3.96, 9.08], [2.79, 5.11, 9.97], [-1.36, 8.08, 10.06], [1.46, 8.08, 9.98], [2.75, 2.62, 10.43], [2.71, 8.29, 10.87], [0.03, 2.2, 10.77], [0.04, 6.11, 10.9], [2.68, 0.02, 11.14], [2.74, 4.04, 11.06], [2.66, 9.74, 11.41], [1.47, 4.22, 11.92], [3.99, 4.2, 11.96], [2.68, 7.29, 12.03], [0.0, 8.58, 12.91], [3.94, 1.45, 13.0], [1.42, 1.45, 13.0], [0.0, 6.14, 13.54], [2.68, 1.66, 13.88], [2.68, 5.72, 13.89], [2.68, 9.7, 13.98], [0.0, 3.53, 14.07], [0.0, 7.59, 14.08], [2.68, 3.11, 14.42], [-1.26, 7.8, 14.95], [1.26, 7.8, 14.95], [2.68, 0.67, 15.04], [0.0, 1.96, 15.92], [1.26, 4.99, 16.01], [-1.26, 4.99, 16.01], [2.68, 9.68, 16.55], [-0.0, 5.2, 16.88], [-0.0, 9.26, 16.89], [2.68, 3.08, 16.98], [2.68, 7.07, 17.07], [0.0, 0.96, 17.09], [0.0, 6.65, 17.42], [4.11, 1.18, 17.96], [1.26, 1.18, 17.96], [-0.0, 4.21, 18.05], [2.74, 5.49, 18.98], [-1.43, 8.56, 19.05], [1.41, 8.51, 19.09], [2.68, 3.03, 19.59], [2.68, 8.76, 19.93], [0.0, 2.63, 19.85], [-0.07, 6.58, 19.96], [2.68, 0.44, 20.07], [2.67, 4.49, 20.13], [5.34, 0.06, 20.45], [1.39, 4.72, 20.96], [3.92, 4.66, 21.04], [2.74, 7.81, 21.13], [0.09, 9.04, 21.97], [3.83, 1.86, 22.36], [1.33, 1.99, 22.02], [-0.03, 6.55, 22.55], [2.49, 2.18, 23.03], [2.66, 6.2, 22.96], [-2.65, 10.08, 22.98], [-0.11, 3.95, 23.07], [0.04, 8.01, 23.09], [2.49, 3.65, 23.53], [-1.22, 8.25, 23.95], [1.33, 8.11, 23.94], [2.15, 1.19, 24.18], [0.96, 1.84, 36.43], [2.6, 2.4, 34.67], [0.96, 1.84, 32.91], [2.6, 2.4, 31.14], [0.96, 1.84, 29.38], [2.6, 2.4, 27.62], [0.96, 1.84, 25.86], [0.07, 5.23, 36.43], [1.71, 5.79, 34.67], [0.07, 5.23, 32.91], [1.71, 5.79, 31.14], [0.07, 5.23, 29.38], [1.71, 5.79, 27.62], [0.07, 5.23, 25.86], [2.16, 4.1, 36.43], [3.8, 4.66, 34.67], [2.16, 4.1, 32.91], [3.8, 4.66, 31.14], [2.16, 4.1, 29.38], [3.8, 4.66, 27.62], [2.16, 4.1, 25.86], [4.24, 2.97, 36.43], [0.52, 3.53, 34.67], [4.24, 2.97, 32.91], [0.52, 3.53, 31.14], [4.24, 2.97, 29.38], [0.52, 3.53, 27.62], [4.24, 2.97, 25.86], [-0.82, 8.61, 36.43], [0.82, 9.18, 34.67], [-0.82, 8.61, 32.91], [0.82, 9.18, 31.14], [-0.82, 8.61, 29.38], [0.82, 9.18, 27.62], [-0.82, 8.61, 25.86], [1.26, 7.48, 36.43], [2.9, 8.05, 34.67], [1.26, 7.48, 32.91], [2.9, 8.05, 31.14], [1.26, 7.48, 29.38], [2.9, 8.05, 27.62], [1.26, 7.48, 25.86], [3.35, 6.36, 36.43], [-0.38, 6.92, 34.67], [3.35, 6.36, 32.91], [-0.38, 6.92, 31.14], [3.35, 6.36, 29.38], [-0.38, 6.92, 27.62], [3.35, 6.36, 25.86], [3.05, 0.71, 36.43], [4.69, 1.27, 34.67], [3.05, 0.71, 32.91], [4.69, 1.27, 31.14], [3.05, 0.71, 29.38], [4.69, 1.27, 27.62], [3.05, 0.71, 25.86], [2.45, 9.74, 36.43], [1.41, 0.15, 34.67], [2.45, 9.74, 32.91], [1.41, 0.15, 31.14], [2.45, 9.74, 29.38], [1.41, 0.15, 27.62], [2.45, 9.74, 25.86]], "relaxed_positions_A": [[0.66, 1.29, 6.77], [1.29, 4.69, 6.95], [4.07, 4.53, 7.13], [2.84, 9.04, 7.48], [0.04, 4.83, 7.8], [0.09, 8.86, 8.08], [2.5, 2.71, 7.81], [2.74, 6.48, 8.01], [0.21, 0.39, 7.9], [-0.01, 6.36, 8.24], [4.18, 0.77, 8.5], [1.29, 0.58, 9.03], [0.2, 3.96, 9.08], [2.79, 5.11, 9.97], [-1.36, 8.08, 10.06], [1.46, 8.08, 9.98], [2.75, 2.62, 10.43], [2.71, 8.29, 10.87], [0.03, 2.2, 10.77], [0.04, 6.11, 10.9], [2.68, 0.02, 11.14], [2.74, 4.04, 11.06], [2.66, 9.74, 11.41], [1.47, 4.22, 11.92], [3.99, 4.2, 11.96], [2.68, 7.29, 12.03], [0.0, 8.58, 12.91], [3.94, 1.45, 13.0], [1.42, 1.45, 13.0], [0.0, 6.14, 13.54], [2.68, 1.66, 13.88], [2.68, 5.72, 13.89], [2.68, 9.7, 13.98], [0.0, 3.53, 14.07], [0.0, 7.59, 14.08], [2.68, 3.11, 14.42], [-1.26, 7.8, 14.95], [1.26, 7.8, 14.95], [2.68, 0.67, 15.04], [0.0, 1.96, 15.92], [1.26, 4.99, 16.01], [-1.26, 4.99, 16.01], [2.68, 9.68, 16.55], [0.0, 5.2, 16.88], [0.0, 9.26, 16.89], [2.68, 3.08, 16.98], [2.68, 7.07, 17.07], [0.0, 0.96, 17.09], [0.0, 6.65, 17.42], [4.11, 1.18, 17.96], [1.26, 1.18, 17.96], [0.0, 4.21, 18.05], [2.73, 5.47, 18.91], [-1.43, 8.56, 19.0], [1.41, 8.52, 19.01], [2.68, 3.04, 19.55], [2.67, 8.74, 19.88], [-0.02, 2.64, 19.87], [-0.06, 6.63, 20.0], [2.67, 0.44, 20.08], [2.67, 4.49, 20.09], [5.34, 0.02, 20.45], [1.4, 4.73, 20.92], [3.92, 4.68, 20.98], [2.72, 7.72, 21.03], [0.04, 8.91, 21.82], [3.85, 1.86, 22.21], [1.33, 1.99, 21.95], [-0.04, 6.49, 22.57], [2.52, 2.16, 22.94], [2.67, 6.21, 22.95], [-2.63, 10.1, 23.01], [-0.08, 3.94, 23.04], [0.03, 7.98, 23.03], [2.54, 3.62, 23.47], [-1.22, 8.26, 23.89], [1.33, 8.14, 23.83], [2.23, 1.13, 24.05], [0.97, 1.85, 36.51], [2.61, 2.41, 34.75], [0.97, 1.85, 32.99], [2.61, 2.41, 31.23], [0.97, 1.85, 29.47], [2.6, 2.41, 27.67], [0.93, 1.79, 25.88], [0.07, 5.23, 36.51], [1.71, 5.8, 34.75], [0.07, 5.23, 32.99], [1.71, 5.8, 31.23], [0.07, 5.22, 29.46], [1.72, 5.79, 27.7], [0.09, 5.26, 26.01], [2.16, 4.1, 36.51], [3.8, 4.67, 34.75], [2.16, 4.1, 32.99], [3.8, 4.67, 31.23], [2.16, 4.1, 29.47], [3.79, 4.65, 27.71], [2.18, 4.09, 25.82], [4.25, 2.98, 36.51], [0.52, 3.54, 34.75], [4.25, 2.98, 32.99], [0.52, 3.54, 31.23], [4.25, 2.98, 29.47], [0.56, 3.54, 27.68], [4.31, 3.02, 26.03], [-0.82, 8.62, 36.51], [0.82, 9.18, 34.75], [-0.82, 8.62, 32.99], [0.82, 9.18, 31.23], [-0.82, 8.62, 29.47], [0.77, 9.17, 27.68], [-0.93, 8.56, 25.96], [1.27, 7.49, 36.51], [2.91, 8.06, 34.75], [1.27, 7.49, 32.99], [2.91, 8.06, 31.23], [1.26, 7.49, 29.47], [2.89, 8.03, 27.73], [1.3, 7.52, 25.91], [3.35, 6.36, 36.51], [-0.37, 6.93, 34.75], [3.35, 6.36, 32.99], [-0.37, 6.93, 31.23], [3.36, 6.36, 29.48], [-0.35, 6.95, 27.7], [3.36, 6.31, 26.07], [3.05, 0.72, 36.51], [4.69, 1.28, 34.75], [3.05, 0.72, 32.99], [4.69, 1.28, 31.23], [3.06, 0.73, 29.46], [4.7, 1.32, 27.71], [3.11, 0.8, 25.91], [2.46, 9.75, 36.51], [1.42, 0.15, 34.75], [2.46, 9.75, 32.99], [1.42, 0.15, 31.23], [2.45, 9.75, 29.46], [1.44, 0.17, 27.68], [2.42, 9.76, 26.15]], "largest_force_eV_per_A": 0.052}, "notes_on_the_results": {"known_limit": "Against measurements of liquid metals on crystals with a gap, this method's works of separation did worse than predicting no change. They are those of ideal, clean faces, and can be many times the measured ones, above all on diamond, SiC and nitrides. Our DFT code often warns that a k-mesh, which is shifted off Γ, lacks the crystal's symmetry. For 107 bulk crystals with that warning, the HSE06 gaps were within 0.1 eV of VASP's. Its effect on the slabs is untested. "}, "run_times": ["structure search with the learned potential PET-MAD and D3 (141 atoms): 293 s on 16 vCPUs (Intel Xeon).", "r²SCAN+rVV10 potentials and edges of a bulk crystal in our DFT code (13 atoms): 6 s on 16 vCPUs (AMD EPYC).", "HSE06 band edges of a bulk crystal in our DFT code (13 atoms): 11 s on 16 vCPUs (AMD EPYC).", "r²SCAN+rVV10 relaxation of a slab in our DFT code, 3 runs (63 to 141 atoms): 106 to 3,101 s each on 16 vCPUs (Intel Xeon).", "r²SCAN+rVV10 single point of a slab in our DFT code (141 atoms): 676 s on 60 vCPUs (Intel Xeon).", "r²SCAN+rVV10 single point of a slab in our DFT code, 2 runs (63 to 78 atoms): 55 to 165 s each on 16 vCPUs (AMD EPYC)."]}